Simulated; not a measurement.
{"formula": "Na4EuGe2Te6", "space_group": "C2", "property": "orbital make-up of the electronic states", "method": {"name": "r²SCAN+rVV10, with Löwdin's projections of the states", "program": "our DFT code", "known_error": "In our tests on 61 crystals, our DFT code and VASP agreed within 0.05 eV on a centre and 1 point on a share nine times in ten, but another choice of orbitals often changes a share by 10 to 60% of itself, and typically moves a centre by 0.1 eV, or by 0.3 for an early metal's d and 0.7 for a metal's p."}, "notes": ["Our DFT code projects the states on free atoms' orbitals, made orthogonal by Löwdin's method, and our own script averages over energy, so counts and shares are approximate.", "A shell's centre is the mean energy of the middle 80% of its filled states, over all its element's atoms, and its marks are the means around their 10% and 90% points. Its count includes its share of the bonds, so a formally empty shell has one too.", "Energies are from the valence-band top, and states are counted down to −12 eV, or −17 for Eu 5d, Ge 4s, Ge 4p, Te 5s and Te 5p. A shell may have gaps between its marks, so its centre is a mean and needn't be a level. Weight in a distant band can pull a mark far out, and the centre too.", "The shares of the highest filled and the lowest empty state are means over any states that are degenerate with them. Those within 0.3 eV can differ, since a flatter band nearby can outweigh that state.", "The rest of the states lies in shells that aren't named, such as most elements' outer s, or in no orbital, as between the atoms. Most metals' empty p shells aren't projected on, so their neighbours' counts and shares take in part of that weight.", "The d shell of Eu is wide enough to take in part of the neighbours' states, so its weight in the filled states can be too high.", "These states are calculated without spin–orbit coupling, which would split Eu 4f and Te 5p, and could mix or swap the make-up of the band edges.", "The remaining notes are on the crystal's structure and ground state.", "r²SCAN can make the volume of a compound of divalent Eu 5% too small.", "r²SCAN puts europium's filled 4f states too high, so the real gap may be much wider than r²SCAN's.", "The ground state's band edges weren't searched for again with spin–orbit coupling, so its gap with that may be too wide. The ground state's two gaps alone don't show whether spin–orbit coupling has inverted the bands.", "With spin–orbit coupling a gap in r²SCAN+rVV10 is usually too narrow, unless the bands are inverted, so it needn't be nearer the real one than the gap without.", "r²SCAN+rVV10 can choose the wrong magnetic order, or give one to a crystal that really has none."], "structure": {"cell": {"a": 7.644, "b": 13.23, "c": 8.425, "beta": 107.56}, "sites": [["Na", "2a", 0, -0.0014, 0], ["Na", "2a", 0, 0.3334, 0], ["Na", "2a", 0, 0.6676, 0], ["Na", "2b", 0, 0.5, 0.5], ["Eu", "2b", 0, 0.8332, 0.5], ["Ge", "4c", 0.0503, 0.1664, 0.6527], ["Te", "4c", 0.2411, 0.1662, 0.2521], ["Te", "4c", 0.2433, 0.3284, 0.7477], ["Te", "4c", 0.2445, 0.0049, 0.7489]], "relaxed_in": "r²SCAN+rVV10", "starting_structure": "a guess, made by putting other elements into another crystal's structure, and relaxing or resizing it with learned potentials"}, "values": {"filled_shells": {"Eu 5d": {"electrons_per_atom": 1.4, "centre_eV": null, "lower_mark_eV": null, "upper_mark_eV": -1.8}, "Eu 4f": {"electrons_per_atom": 6.9, "centre_eV": -0.04, "lower_mark_eV": -0.1, "upper_mark_eV": 0.0}, "Ge 4s": {"electrons_per_atom": 1.4, "centre_eV": -10.04, "lower_mark_eV": -13.1, "upper_mark_eV": -6.1}, "Ge 4p": {"electrons_per_atom": 2.5, "centre_eV": null, "lower_mark_eV": null, "upper_mark_eV": -2.7}, "Te 5s": {"electrons_per_atom": 1.7, "centre_eV": -11.4, "lower_mark_eV": -12.7, "upper_mark_eV": -8.2}, "Te 5p": {"electrons_per_atom": 4.7, "centre_eV": -2.74, "lower_mark_eV": -4.8, "upper_mark_eV": -1.7}}, "shares_within_0.3_eV_of_the_valence_band_top_percent": {"Eu 4f": 97, "Te 5p": 2}, "shares_within_0.3_eV_of_the_conduction_band_bottom_percent": {"Te 5p": 52, "Ge 4s": 25, "Eu 4f": 6, "Te 5s": 2, "Ge 4p": 1, "Eu 5d": 1, "the rest": 12}, "shares_of_the_highest_filled_state_percent": {"Eu 4f": 96, "Te 5p": 3}, "shares_of_the_lowest_empty_state_percent": {"Te 5p": 43, "Ge 4s": 22, "Eu 4f": 18, "Te 5s": 2, "Ge 4p": 1, "the rest": 13}}, "ground_state": {"method": "r²SCAN+rVV10", "program": "our DFT code", "energy_above_hull_meV_per_atom": 0, "magnetic_order": "antiferromagnetic"}, "notes_on_the_results": {"notes": ["Part of Eu 5d lies far down, among the s bands, which pull its lower mark down to −11.7 eV, and can pull its centre too, which comes out at −4.15 eV, so neither is given as a value.", "Part of Ge 4p lies far down, among the s bands, which pull its lower mark down to −11.5 eV, and can pull its centre too, which comes out at −5.38 eV, so neither is given as a value.", "The remaining notes are on the crystal's structure and ground state.", "The spins lie 7.6 Å or more apart and hardly couple, so they would be paramagnetic at all but the lowest temperatures."]}, "run_times": {"this_property": ["Our DFT code, r²SCAN+rVV10 single point with density of states (26 atoms, 48 k-points, 280-point k-mesh for the density of states, spin-polarised): 18 min on 16 vCPUs (Intel Xeon)."]}}